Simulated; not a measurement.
{"reaction": "TaH3Cp2 + PH3 → TaH3(PH2)Cp + CpH", "what": "Protolysis in the gas: the PH2 of PH3 takes the place of Cp on Ta, and that leaves with its H.", "abbreviations": {"CpH": "cyclopentadiene, C5H6", "Cp": "cyclopentadienyl, C5H5"}, "about": "One reaction of two uncharged molecules in the gas. The first is a precursor for atomic layer or chemical vapour deposition, a fragment of one or the product of its earlier exchanges, and the other a co-reactant, etchant, by-product or radical that it may meet. Such reactions run where doses overlap, and are only analogues of those on a surface. The reaction was listed by rule, so the same pair may react faster in another way, and its molecules may never have been made. Each is taken as a monomer, though some, such as BH3 and many of Al's, dimerise. Formulas show which atoms are joined, and no multiple bonds.", "method": {"program": "PySCF 2.15.1, in Gaussian basis sets with density fitting. Elements beyond Kr have scalar-relativistic core potentials, and lighter ones no relativity.", "search": "The learned potential OrbMol-v2 searched each molecule's shapes, conformers and spins. It sought the path from random guesses with the bonds half made, and by drawing the free molecules together, and followed each saddle down on both sides. Isomers of one complex are taken to interconvert freely.", "structures": "The lowest few forms of each molecule and the lowest path's saddles were relaxed in ωB97X-D3(BJ), in def2-TZVP with def2-SVP on C and H. So were that path's intermediates, and the reactants' complex and the deepest one where the potential binds them by over 34 kJ/mol, in one whole spin. That functional also gave the harmonic vibrations (by finite differences), the dipoles, the Mayer bond orders and the Hirshfeld charges, whose free atoms are spherical, spin-restricted Hartree–Fock ones.", "energies": "Single points on those structures in def2-TZVPD, with no counterpoise correction. ωB97M-V is the main method, and each molecule has the spin that is lowest in it. Open shells are unrestricted, and so is a singlet saddle, pair's complex or molecule with a partly filled d shell, where ωB97X-D3(BJ) finds that lower. Those states were tested for stability only in that functional, from which the others start. The d⁰ molecules of Cr, Ru and Os were tested too, unless a doubt says otherwise, but are taken as open shells only where all four functionals prefer that by 8 kJ/mol or more, since exact exchange favours it. Other singlet molecules are restricted and untested. r²SCAN has no exact exchange, and usually puts barriers too low. Spin–orbit coupling is left out, but for the levels of free O, OH and halogen atoms, which are from separate first-order PBE0 runs in our DFT code.", "thermal_terms": "Ideal gases at 1 bar, of rigid rotors with unscaled harmonic vibrations, each in one conformer. The entropy of modes under about 100 cm⁻¹ is damped by Grimme's formula. All the methods share these terms.", "rates": "Transition-state theory from the free reactants over each saddle, with Eckart's tunnelling. That is in series with their meeting, as hard spheres 5 Å across, and with the products' parting, by detailed balance with such a meeting (or for a single product, with its falling apart at kT/h). They're forward rates, in the limit of high pressure, with any complex in a steady state. An error of 10 kJ/mol changes one eightfold at 300 °C. The shared entropies' error can be tenfold too, and isn't in the spread."}, "known_errors": ["Against measurements on small molecules, ωB97M-V missed three of our five marks. Its reaction enthalpies are off by 7 kJ/mol on average (8%) in 27 cases with no transition metal, which passed, and by 20 (24%) in 14 with one, which missed. Its 16 rates of abstraction are off threefold on average, which passed. Its 12 other rates are off twentyfold, and their changes between like cases by 106%, which missed. The worst are its only two of transition metals: Ti(NMe2)4 with NH3 is ten million times too slow, for no known reason, and Fe(CO)4 with H2, which changes spin, 20,000 times too fast. Its 20 activation energies are off by 7 kJ/mol (42%), which missed. In that order CCSD(T), which lacks that Ti case, is off by 6%, 16%, elevenfold, eightfold and 21%. Four more cases have no calculated rate. Nearly all the rates are of silanes and germanes, and none is of Mo, W, Ru, Rh or Ir, nor of an exchange between centres, a silylation, an addition to an oxo or a transfer of O.", "In 47 random cases with a rate, most of them small, a separate search from other random starts gave one over ten times higher in 1 (2%), by 300,000 times, and over ten times lower in 2.", "DFT refines only the potential's lowest saddle for a stage, unless that fails. "], "molecules": {"TaH3Cp2": {"spin": "singlet", "reacting_bonds": ["Ta–C 2.38 Å, order 0.42; summed over that group's 5 donor atoms, 2.00"], "charges_e": ["Ta +0.25"], "dipole_D": 2.84, "symmetry_number": 2}, "PH3": {"spin": "singlet", "reacting_bonds": ["H–P 1.42 Å, order 0.98"], "dipole_D": 0.72, "symmetry_number": 3}, "TaH3(PH2)Cp": {"spin": "singlet", "reacting_bonds": ["Ta–P 2.34 Å, order 1.53"], "charges_e": ["Ta +0.33"], "dipole_D": 3.32, "symmetry_number": 1}, "CpH": {"spin": "singlet", "reacting_bonds": ["H–C 1.11 Å, order 0.92"], "dipole_D": 0.49, "symmetry_number": 2}}, "reaction_enthalpy_at_298_K_kJ_mol": {"ωB97M-V": 211.0, "PW6B95-D3(BJ)": 215.1, "PBE0-D3(BJ)": 206.0, "r²SCAN-D4": 201.1, "range": "14.0 kJ/mol, 7% of their mean size", "signs": "agree"}, "of_which_zero_point_kJ_mol": -0.2, "reaction_entropy_at_298_K_J_mol_K": 48.9, "ωB97M-V_reaction_free_energy_at_1_bar_kJ_mol": {"100 °C": 192.7, "200 °C": 187.6, "300 °C": 182.5, "400 °C": 177.4}, "paths": [{"whole_spin": "singlet", "tries": 144, "path": "The lowest found. A lower one may exist.", "stages": [{"saddle_between": "the reactants' complex and the products' complex, by descents on the potential, whose saddle is like this one", "imaginary_mode_cm-1": "876i", "enthalpy_over_the_free_reactants_at_298_K_kJ_mol": {"ωB97M-V": 240.3, "PW6B95-D3(BJ)": 229.1, "PBE0-D3(BJ)": 206.4, "r²SCAN-D4": 202.5, "range": "37.8 kJ/mol, 17% of their mean size", "signs": "agree"}, "of_which_zero_point_kJ_mol": -4.5, "entropy_at_298_K_J_mol_K": -136.2, "parting": ["Ta–C 2.60 Å, order 0.33; summed over that group's 5 donor atoms, 0.72", "H–P 1.80 Å, order 0.38"], "forming": ["Ta–P 2.56 Å, order 0.86", "H–C 1.29 Å, order 0.53"], "charge_on_the_first_reactants_atoms_e": 0.04, "structure_Å": "Ta 0.00 0.00 0.00; C -2.60 2.68 1.01; H -3.45 3.36 0.96; C -2.70 1.32 1.53; H -3.61 0.72 1.54; C -1.45 0.91 1.96; H -1.23 -0.01 2.50; C -0.53 2.04 1.79; H 0.52 2.05 2.10; C -1.24 3.10 1.28; H -0.83 4.08 1.04; C 0.59 -1.55 -1.70; H 0.92 -1.22 -2.68; C -0.74 -1.84 -1.31; H -1.62 -1.77 -1.94; C -0.72 -2.24 0.06; H -1.60 -2.51 0.65; C 0.63 -2.23 0.51; H 0.97 -2.52 1.50; C 1.44 -1.79 -0.57; H 2.52 -1.68 -0.55; H 1.67 0.49 0.06; H 0.79 -0.12 1.58; H 0.65 0.88 -1.38; P -1.80 1.15 -1.41; H -1.48 1.20 -2.78; H -2.41 2.37 -0.23; H -3.00 0.40 -1.50"}], "lowest_complexes_found": [{"what": "the products' complex", "enthalpy_over_the_free_reactants_at_298_K_kJ_mol": {"ωB97M-V": 159.5, "PW6B95-D3(BJ)": 158.4, "PBE0-D3(BJ)": 149.5, "r²SCAN-D4": 147.7, "range": "11.8 kJ/mol, 8% of their mean size", "signs": "agree"}, "entropy_at_298_K_J_mol_K": -125.7, "parting": ["Ta–C 2.75 Å, order 0.22; summed over that group's 5 donor atoms, 0.46", "H–P 3.40 Å, order 0.00"], "forming": ["Ta–P 2.34 Å, order 1.53", "H–C 1.10 Å, order 0.92"], "charge_on_the_first_reactants_atoms_e": 0.07}]}], "rates": {"°C": [100, 200, 300, 400], "log10_rate_constant_cm3_per_molecule_and_s": {"ωB97M-V": [-47.0, -39.8, -35.1, -31.7], "PW6B95-D3(BJ)": [-45.5, -38.6, -34.1, -30.9], "PBE0-D3(BJ)": [-42.4, -36.2, -32.1, -29.2], "r²SCAN-D4": [-41.8, -35.7, -31.7, -28.8], "range": [5.2, 4.1, 3.4, 2.9]}, "ωB97M-V_log10_chance_per_collision": [-37.6, -30.5, -25.8, -22.5], "ωB97M-V_limited_at_300_°C_by": "a saddle", "ωB97M-V_tunnelling_factor_at_the_highest_saddle": [1.6, 1.4, 1.2, 1.2]}, "run_times": ["search over shapes, conformers and spins, with the learned potential OrbMol-v2, 4 runs (4 to 24 atoms): 14 to 188 s each on 4 vCPUs (AMD EPYC, Intel Xeon).", "ωB97X-D3(BJ) relaxations and vibrations, and single points in four functionals, in PySCF, 2 runs (17 to 24 atoms): 910 to 2,384 s each on 8 vCPUs (AMD EPYC).", "ωB97X-D3(BJ) relaxations and vibrations, and single points in four functionals, in PySCF, 2 runs (4 to 11 atoms): 21 to 154 s each on 4 vCPUs (AMD EPYC).", "search for a reaction's path, with the learned potential OrbMol-v2, 2 runs (28 atoms): 1,016 to 1,055 s each on 16 vCPUs (Intel Xeon).", "ωB97X-D3(BJ) saddle search and vibrations, and single points in four functionals, in PySCF (28 atoms): 3,679 s on 16 vCPUs (AMD EPYC).", "ωB97X-D3(BJ) relaxation of a complex, its vibrations, and single points in four functionals, in PySCF (28 atoms): 4,258 s on 16 vCPUs (AMD EPYC)."]}